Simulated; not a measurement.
{"property": "how strain changes a point defect's energies", "host": "zinc-blende BAs", "formula": "BAs", "defect": "As on a site of B paired with a vacancy of B", "symbol": "As_B–v_B", "method": "Plane-wave PAW DFT, in a supercell of 256 sites with one k-point away from Γ, Gaussian smearing of 0.01 eV and no symmetry, at 0 K and without vibrations, dispersion or spin–orbit coupling. Each charge starts from its own lowest site, structure and spin, which a search of many sites, rebonded shapes and random moves had found in r²SCAN and HSE06, without strain and with an older build. Other low shapes or spins were tried again here, and any that came lower was taken. HSE06 relaxed the atoms to 0.005 eV/Å without strain, and to 0.01 at each strain of the series. DD-r²SCAN and r²SCAN each moved the atoms again, without strain. Each method has its own lattice and elastic constants, and its cutoff's middle is 390 eV in HSE06, 450 eV in DD-r²SCAN and 450 eV in r²SCAN. DD-r²SCAN is a dielectric-dependent global hybrid on r²SCAN, whose 10.7% of exact exchange is the inverse of r²SCAN's optical permittivity. G₀W₀ gives only the slope of the host's gap, on r²SCAN's orbitals and lattice and among 6×6×6 k-points. Each relaxed cell was searched for lower electronic states, with an open shell's net spin held. A strained one starts from the unstrained structure and magnetic order, so another form may come lower under strain. Dipoles come from the stress less the perfect supercell's, averaged over the defect's own symmetry. Charged formation energies have Kumagai and Oba's correction, with r²SCAN's static permittivity and its slope in the strain. Their dipoles take the band edge's own slope, in place of the program's estimated offset.", "known_error": "Against measurements, and as a share of their mean size, HSE06 missed the volumes of 12 dopants in Si, Ge, GaAs and diamond by 20% on average, the pressure shifts of 16 levels in Si, Ge, GaAs and InP by 19%, and the traceless dipoles of 6 defects in Si and diamond by 26%, with every clear sign right. Most of those levels' shifts are largely the band's own. No other host was checked, and so no oxide or nitride.", "definitions": "Strain and stress are positive in tension. The conventional cell's a lies along x and its b in the plane of x and y, and tensors are listed as xx, yy, zz, yz, xz and xy. The elastic dipole is minus the formation energy's slope in the strain, with the atoms' chemical potentials fixed. The relaxation volume is that energy's slope in the pressure, where 1 Å³ is 6.24 meV/GPa. It's the crystal's change of volume at a fixed number of sites. An atom's listed neighbours are only its nearest, and may leave out bonds that are over about a tenth longer. So these volumes and the series leave out the new site that a vacancy's atom may take elsewhere, which its formation volume and enthalpy would include. A charged defect's values depend on where its electrons go, and have the Fermi level tied to the valence band's top unless they name the conduction band. Where a strain splits either edge, dipoles and slopes take its mean, while the series takes the highest valence state and the lowest conduction one. Under biaxial strain the crystal is a film on the named plane with a free face, and under uniaxial stress a bar along the named direction with free sides, both by linear elasticity. Slopes are for the printed orientation under each equivalent plane or direction. The series takes at each sign the one that lowers the energy most, as if the defect could turn. Each charge is oriented and turned by itself, so the difference of two charges' printed slopes needn't be a level's.", "notes": ["At the charge +1: Another spin lay close in the search, so the spin is uncertain."], "host_crystal": {"space_group": "F-43m", "a_b_c_Å": {"HSE06": [4.771, 4.771, 4.771], "DD-r²SCAN": [4.773, 4.773, 4.773], "r²SCAN": [4.785, 4.785, 4.785]}, "volume_per_atom_Å3": {"HSE06": 13.58, "DD-r²SCAN": 13.6, "r²SCAN": 13.69}, "bulk_modulus_GPa": {"HSE06": 146, "DD-r²SCAN": 145, "r²SCAN": 140}, "elastic_constants_in_HSE06_GPa": {"C11": 296, "C12": 71, "C44": 160}, "band_gap_eV": {"HSE06": 1.82, "DD-r²SCAN": 1.87, "r²SCAN": 1.38}, "gap_under_pressure_meV_per_GPa": {"HSE06": -6.7, "DD-r²SCAN": -6.5, "r²SCAN": -7.0, "G₀W₀": -5.5}, "dipole_to_add_per_unit_charge_for_the_conduction_band_in_HSE06_eV": [-1.0, -1.0, -1.0, 0.0, 0.0, 0.0]}, "states": [{"charge": 1, "net_spin_μB": 2, "structure_in_HSE06": {"point_group_within_0.04_Å": "m", "in_words": "One As has 4 As at 2.35 to 2.36 Å, and lies on a site of B, which in the perfect crystal has 4 neighbours at a mean 2.07 Å. A site of B, which in the perfect crystal has 4 neighbours at a mean 2.07 Å, is empty, with 1 As at 1.85 Å and 3 As at 2.04 to 2.13 Å from its middle. The host's other largest moves are As by 0.44 Å. The largest moments, in μB, are 0.39 on As, 0.27 on As and 0.27 on As.", "nearest_atoms_Å": ["As -1.15 -0.04 1.15", "As 0.25 -1.31 -0.25", "As 0.02 1.25 -2.33", "As 2.33 1.25 -0.02", "As 2.37 -1.21 -2.37", "As 0.11 1.37 2.55", "As -2.55 1.37 -0.11", "As -2.56 -1.30 2.56"]}, "Bader_charges_and_volumes_in_HSE06": "As -0.07 e and 19.1 Å³; the perfect host's As -0.20 e and 18.5 Å³; the perfect host's B +0.20 e and 8.7 Å³", "elastic_dipole_eV": {"HSE06": [10.3, 18.0, 10.3, -1.2, -0.4, 1.2], "DD-r²SCAN": [10.4, 18.5, 10.4, -1.2, -0.2, 1.2], "r²SCAN": [10.1, 18.3, 10.1, -0.7, 0.2, 0.7]}, "relaxation_volume_Å3": {"HSE06": 14.2, "DD-r²SCAN": 14.5, "r²SCAN": 14.6}, "relaxation_volume_with_the_Fermi_level_at_the_conduction_band_Å3": {"HSE06": 13.1, "DD-r²SCAN": 13.5, "r²SCAN": 13.5}, "slopes_of_the_formation_energy": {"meV_per_%_of_biaxial_strain": {"(0 0 1), (1 0 0)": {"HSE06": -234, "DD-r²SCAN": -241, "r²SCAN": -237}, "(0 1 0)": {"HSE06": -120, "DD-r²SCAN": -124, "r²SCAN": -118}}, "meV_per_%_of_strain_under_uniaxial_stress": {"[1 1 0], [0 1 -1]": {"HSE06": -127, "DD-r²SCAN": -130, "r²SCAN": -124}, "[1 -1 0], [0 1 1]": {"HSE06": -103, "DD-r²SCAN": -107, "r²SCAN": -109}, "[1 0 -1]": {"HSE06": -63, "DD-r²SCAN": -63, "r²SCAN": -56}, "[1 0 1]": {"HSE06": -55, "DD-r²SCAN": -58, "r²SCAN": -60}}}}, {"charge": 0, "net_spin_μB": 1, "structure_in_HSE06": {"point_group_within_0.04_Å": "m", "in_words": "One As has 4 As at 2.35 to 2.40 Å, and lies 0.15 Å from a site of B, which in the perfect crystal has 4 neighbours at a mean 2.07 Å. A site of B, which in the perfect crystal has 4 neighbours at a mean 2.07 Å, is empty, with 1 As at 1.68 Å and 3 As at 2.03 to 2.07 Å from its middle. The host's other largest moves are As by 0.54 Å. The largest moments, in μB, are 0.24 on As and 0.24 on As.", "nearest_atoms_Å": ["As -1.16 -0.06 1.16", "As 0.35 -1.16 -0.35", "As 0.03 1.29 -2.32", "As 2.32 1.29 -0.03", "As 2.33 -1.20 -2.33", "As -2.59 -1.26 2.59", "As 0.10 1.39 2.53", "As -2.53 1.39 -0.10"]}, "Bader_charges_and_volumes_in_HSE06": "As -0.03 e and 18.9 Å³", "elastic_dipole_eV": {"HSE06": [9.4, 15.9, 9.4, 2.4, -3.7, -2.4], "DD-r²SCAN": [9.6, 16.3, 9.6, 2.4, -3.7, -2.4], "r²SCAN": [9.6, 15.9, 9.6, 2.4, -3.3, -2.4]}, "relaxation_volume_Å3": {"HSE06": 12.7, "DD-r²SCAN": 13.1, "r²SCAN": 13.4}, "slopes_of_the_formation_energy": {"meV_per_%_of_biaxial_strain": {"(0 0 1), (1 0 0)": {"HSE06": -208, "DD-r²SCAN": -215, "r²SCAN": -212}, "(0 1 0)": {"HSE06": -111, "DD-r²SCAN": -118, "r²SCAN": -119}}, "meV_per_%_of_strain_under_uniaxial_stress": {"[1 1 0], [0 1 -1]": {"HSE06": -77, "DD-r²SCAN": -82, "r²SCAN": -80}, "[1 -1 0], [0 1 1]": {"HSE06": -127, "DD-r²SCAN": -129, "r²SCAN": -129}, "[1 0 -1]": {"HSE06": -92, "DD-r²SCAN": -95, "r²SCAN": -92}, "[1 0 1]": {"HSE06": -17, "DD-r²SCAN": -20, "r²SCAN": -25}}}}, {"charge": -1, "net_spin_μB": 0, "structure_in_HSE06": {"point_group_within_0.04_Å": "m", "in_words": "One As has 4 As at 2.35 to 2.42 Å, and lies 0.17 Å from a site of B, which in the perfect crystal has 4 neighbours at a mean 2.07 Å. A site of B, which in the perfect crystal has 4 neighbours at a mean 2.07 Å, is empty, with 1 As at 1.61 Å and 3 As at 2.01 to 2.06 Å from its middle. The host's other largest moves are As by 0.60 Å.", "nearest_atoms_Å": ["As -0.07 1.15 -1.15", "As -1.12 -0.38 0.38", "As 1.22 0.00 2.33", "As 1.22 -2.33 0.00", "As -1.20 -2.31 2.31", "As -1.25 2.59 -2.59", "As 1.39 2.53 0.09", "As 1.39 -0.09 -2.53"]}, "Bader_charges_and_volumes_in_HSE06": "As -0.01 e and 18.8 Å³", "elastic_dipole_eV": {"HSE06": [12.1, 10.7, 10.7, 1.7, -2.8, 2.8], "DD-r²SCAN": [12.5, 11.0, 11.0, 1.8, -2.7, 2.7], "r²SCAN": [12.4, 10.8, 10.8, 1.8, -2.7, 2.7]}, "relaxation_volume_Å3": {"HSE06": 12.3, "DD-r²SCAN": 12.7, "r²SCAN": 12.9}, "relaxation_volume_with_the_Fermi_level_at_the_conduction_band_Å3": {"HSE06": 13.4, "DD-r²SCAN": 13.7, "r²SCAN": 14.1}, "slopes_of_the_formation_energy": {"meV_per_%_of_biaxial_strain": {"(0 0 1), (0 1 0)": {"HSE06": -177, "DD-r²SCAN": -184, "r²SCAN": -182}, "(1 0 0)": {"HSE06": -156, "DD-r²SCAN": -162, "r²SCAN": -160}}, "meV_per_%_of_strain_under_uniaxial_stress": {"[1 1 0], [1 0 -1]": {"HSE06": -115, "DD-r²SCAN": -118, "r²SCAN": -117}, "[1 -1 0], [0 1 -1], [1 0 1]": {"HSE06": -59, "DD-r²SCAN": -63, "r²SCAN": -62}, "[0 1 1]": {"HSE06": -95, "DD-r²SCAN": -98, "r²SCAN": -97}}}}], "levels": [{"transition": "(+1/0)", "above_the_valence_band_eV": {"HSE06": 0.3, "DD-r²SCAN": 0.31, "r²SCAN": 0.05}, "growth_of_its_distance_from_the_valence_band_meV_per_GPa": {"HSE06": -9, "DD-r²SCAN": -9, "r²SCAN": -8}, "growth_of_its_distance_from_the_conduction_band_meV_per_GPa": {"HSE06": 3, "DD-r²SCAN": 2, "r²SCAN": 1}}, {"transition": "(0/-1)", "above_the_valence_band_eV": {"HSE06": 0.75, "DD-r²SCAN": 0.76, "r²SCAN": 0.53}, "growth_of_its_distance_from_the_valence_band_meV_per_GPa": {"HSE06": -3, "DD-r²SCAN": -2, "r²SCAN": -3}, "growth_of_its_distance_from_the_conduction_band_meV_per_GPa": {"HSE06": -4, "DD-r²SCAN": -4, "r²SCAN": -4}}], "agreement_of_the_methods": "Each of the defect's volumes and slopes has 3 methods. Of the 24 that aren't close to zero, they agree on every sign, and their range is a median 5% of the largest size. They agree on the order of the charges' volumes.", "series_in_HSE06": {"hydrostatic_pressure": {"volume_change_%": [-1.5, 0.0, 1.5], "pressure_GPa": [2.26, 0.0, -2.11], "band_gap_eV": [1.804, 1.819, 1.834], "charge_+1": {"change_in_formation_energy_meV": [191, 0, -196], "the_same_at_the_conduction_band_meV": [176, 0, -181], "mean_distance_from_As_to_its_4_nearest_As_Å": [2.35, 2.358, 2.367], "mean_distance_from_an_empty_site_of_B_to_its_neighbours_Å": [1.99, 2.014, 2.037]}, "charge_0": {"change_in_formation_energy_meV": [171, 0, -175], "mean_distance_from_As_to_its_4_nearest_As_Å": [2.356, 2.366, 2.376], "mean_distance_from_an_empty_site_of_B_to_its_neighbours_Å": [1.931, 1.952, 1.973]}, "charge_-1": {"change_in_formation_energy_meV": [165, 0, -170], "mean_distance_from_As_to_its_4_nearest_As_Å": [2.362, 2.372, 2.383], "mean_distance_from_an_empty_site_of_B_to_its_neighbours_Å": [1.903, 1.922, 1.941]}, "(+1/0)_above_the_valence_band_eV": [0.278, 0.298, 0.319], "(0/-1)_above_the_valence_band_eV": [0.748, 0.754, 0.759]}, "biaxial_strain_on_(0 0 1)_unless_another_is_named": {"strain_%": [-2.0, -1.0, 0.0, 1.0, 2.0], "stress_GPa": [-7.17, -3.45, 0.0, 3.2, 6.18], "volume_change_per_unit_strain": 1.52, "band_gap_eV": [1.547, 1.685, 1.819, 1.603, 1.396], "rise_of_the_valence_top_beyond_its_mean_slope_meV": [111, 53, 0, 99, 195], "what_spin–orbit_coupling_would_add_to_that_rise_meV": [-2, -1, 0, -33, -47], "charge_+1": {"plane": ["(0 1 0)", "(0 1 0)", null, "(0 0 1)", "(0 0 1)"], "change_in_formation_energy_meV": [250, 145, 0, -146, -316], "the_same_at_the_conduction_band_meV": [-23, 11, 0, -362, -739], "mean_distance_from_As_to_its_4_nearest_As_Å": [2.352, 2.357, 2.358, 2.37, 2.383], "mean_distance_from_an_empty_site_of_B_to_its_neighbours_Å": [1.961, 1.985, 2.014, 2.037, 2.061]}, "charge_0": {"plane": ["(0 1 0)", "(0 1 0)", null, "(0 0 1)", "(0 0 1)"], "change_in_formation_energy_meV": [180, 101, 0, -226, -478], "mean_distance_from_As_to_its_4_nearest_As_Å": [2.351, 2.358, 2.366, 2.378, 2.389], "mean_distance_from_an_empty_site_of_B_to_its_neighbours_Å": [1.918, 1.934, 1.952, 1.974, 1.996]}, "charge_-1": {"plane": ["(1 0 0)", "(1 0 0)", null, "(0 0 1)", "(0 0 1)"], "change_in_formation_energy_meV": [175, 97, 0, -287, -594], "mean_distance_from_As_to_its_4_nearest_As_Å": [2.356, 2.364, 2.372, 2.384, 2.396], "mean_distance_from_an_empty_site_of_B_to_its_neighbours_Å": [1.894, 1.907, 1.922, 1.943, 1.966]}, "(+1/0)_above_the_valence_band_eV": [0.228, 0.254, 0.298, 0.218, 0.136], "(0/-1)_above_the_valence_band_eV": [0.748, 0.749, 0.754, 0.692, 0.637]}, "uniaxial_stress_along_[1 1 0]_unless_another_is_named": {"strain_%": [-1.0, 0.0, 1.0], "stress_GPa": [-3.36, 0.0, 3.17], "volume_change_per_unit_strain": 0.75, "band_gap_eV": [1.709, 1.819, 1.705], "rise_of_the_valence_top_beyond_its_mean_slope_meV": [70, 0, 48], "what_spin–orbit_coupling_would_add_to_that_rise_meV": [-26, 0, -14], "charge_+1": {"direction": ["[1 0 1]", null, "[1 1 0]"], "change_in_formation_energy_meV": [118, 0, -87], "the_same_at_the_conduction_band_meV": [8, 0, -201], "mean_distance_from_As_to_its_4_nearest_As_Å": [2.354, 2.358, 2.361], "mean_distance_from_an_empty_site_of_B_to_its_neighbours_Å": [2.001, 2.014, 2.026]}, "charge_0": {"direction": ["[1 0 1]", null, "[1 -1 0]"], "change_in_formation_energy_meV": [8, 0, -137], "mean_distance_from_As_to_its_4_nearest_As_Å": [2.362, 2.366, 2.374], "mean_distance_from_an_empty_site_of_B_to_its_neighbours_Å": [1.94, 1.952, 1.963]}, "charge_-1": {"direction": ["[1 -1 0]", null, "[1 1 0]"], "change_in_formation_energy_meV": [-16, 0, -172], "mean_distance_from_As_to_its_4_nearest_As_Å": [2.369, 2.372, 2.38], "mean_distance_from_an_empty_site_of_B_to_its_neighbours_Å": [1.913, 1.922, 1.933]}, "(+1/0)_above_the_valence_band_eV": [0.188, 0.298, 0.248], "(0/-1)_above_the_valence_band_eV": [0.73, 0.754, 0.719]}}, "run_times": ["r²SCAN relaxation and search for lower states of the perfect supercell, in the DFT code (256 atoms): 276 s on 16 vCPUs (AMD EPYC).", "r²SCAN relaxation, in the DFT code, 4 runs (255 atoms): 288 to 437 s each on 16 vCPUs (AMD EPYC 9755, Intel Xeon 6975P-C).", "r²SCAN relaxation, in the DFT code (255 atoms): 289 s on 8 vCPUs (AMD EPYC 9755).", "HSE06 relaxation and search for lower states of the perfect supercell, in the DFT code (256 atoms): 41 s on one H200.", "HSE06 relaxation, in the DFT code, 2 runs (255 atoms): 20 to 23 s each on one H100.", "HSE06 relaxation and search for lower states, in the DFT code, 3 runs (255 atoms): 48 to 55 s each on one H100.", "HSE06 relaxations and searches for lower states under strain of the perfect supercell, in the DFT code, 4 runs (256 atoms): 72 to 138 s each on one H200.", "HSE06 relaxations and searches for lower states under strain of the perfect supercell, in the DFT code, 3 runs (256 atoms): 89 to 147 s each on one H100.", "HSE06 relaxations and searches for lower states under strain, in the DFT code, 3 runs (255 atoms): 346 to 389 s each on one H100.", "DD-r²SCAN relaxation and search for lower states of the perfect supercell, in the DFT code (256 atoms): 54 s on one H200.", "DD-r²SCAN relaxation and search for lower states, in the DFT code, 3 runs (255 atoms): 64 to 77 s each on one H100.", "r²SCAN relaxation and search for lower states, in the DFT code, 3 runs (255 atoms): 435 to 790 s each on 16 vCPUs (AMD EPYC 9755)."]}